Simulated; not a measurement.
{"formula": "Rb5Au2Te", "space_group": "I4/mcm", "property": "plasma frequency and Fermi velocity", "method": {"name": "r²SCAN", "program": "The DFT code and BoltzTraP2 26.3.1", "known_error": "In our tests on 28 metals, its plasma frequencies missed the measured ones by 13% in the median and were mostly too high, most of all in the magnets Fe and FeSn, at 1.7 and 2.6 times the measured."}, "notes": ["BoltzTraP2 interpolated the bands from 520 irreducible k-points. The sums over the Fermi surface are at 300 K, without spin–orbit coupling. The plasma frequency is Drude's, unscreened. All electrons are taken to have one mean free path λ, which isn't calculated. Correlations that make electrons heavier are left out."], "values": {"plasma_frequency_eV": 1.41, "rms_fermi_velocity_1e5_m_per_s": 2.38, "resistivity_times_mean_free_path_1e-16_ohm_m2": 66.5, "lowest_plasma_frequency_eV": 1.23, "highest_plasma_frequency_eV": 1.5, "resistivity_times_mean_free_path_along_best_axis_1e-16_ohm_m2": 54.4, "resistivity_times_mean_free_path_along_worst_axis_1e-16_ohm_m2": 120}, "structure": {"cell": {"a": 9.063, "c": 16.615}, "sites": [["Rb", "4c", 0, 0, 0], ["Rb", "16l", 0.1793, 0.6793, 0.141], ["Au", "8h", 0.3895, 0.8895, 0], ["Te", "4a", 0, 0, 0.25]], "relaxed_in": "r²SCAN", "starting_structure": "a guess, made by putting other elements into another crystal's structure, and relaxing or resizing it with learned potentials"}, "ground_state": {"method": "r²SCAN", "program": "dft", "energy_above_hull_meV_per_atom": 16, "magnetic_order": "none"}, "notes_on_the_results": {"notes": ["The plasma frequency is 1.50 eV in the ab plane and 1.23 along c, with a root mean square of 1.41. On their own k-mesh, these sums have 0.58 states per eV and atom at the Fermi level.", "The resistivity times λ is 54.4 × 10⁻¹⁶ Ω m² in the ab plane and 120 along c, with a harmonic mean of 66.5."]}, "run_times": {"this_property": ["r²SCAN single point with band energies, 9 runs (16 atoms, 75 k-points): from 10 s (bands at 18 k-points) to 70 s (bands at 520 k-points) on 16 vCPUs (Intel Xeon), summing to 6.0 min.", "BoltzTraP2, band interpolation and Boltzmann transport, 5 runs (16 atoms, 4 bands): from 1 s (18 irreducible k-points) to 3 s (520 irreducible k-points) on 4 vCPUs (AMD EPYC), summing to 9 s.", "Together these used 96 vCPU-minutes."]}}